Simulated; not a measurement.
{"material": "Pnma NiSi(001) on P4₂/nmc ZrO₂(001)", "family": "metals on semiconductors and insulators", "design": {"substrate": "ZrO2 P4_2/nmc", "film": "NiSi", "fit": 1}, "method": "One abrupt interface between two stoichiometric slabs in vacuum, at 0 K, with the film strained to the substrate. Indices are on the axes of each space group's standard setting. Each crystal was relaxed beforehand in r²SCAN+rVV10 in VASP. The learned potential PET-MAD ranked its faces and endings, and with D3 chose the arrangement, and but for magnetic metals and some other magnets set the film's thinning and inner displacements and each slab's far face, which DFT holds as they are. r²SCAN+rVV10 in our DFT code (PAW, 480 eV, dipole correction) relaxed up to 6 Å on each side of the interface, and the same atoms of each slab alone, for up to three pairs of endings. The values are those of the pair with the highest work of separation less the cost of its two cuts, which is the potential's less what the bare slabs gain in DFT. Band edges are those of the unstrained bulk crystals in HSE06, plus any spin–orbit shift from r²SCAN in VASP, lined up by the atoms' potentials in each slab's middle, and followed to the interface along any field there.", "check_against_measurements": {"summary": "The barriers were compared with published measurements on 249 pairs, whatever face was measured and with a pair's two barriers related by its measured gap, and were 0.45 eV off for electrons and 0.53 for holes (root mean square), with the largest misses on wide gaps. Their differences between two substrates under one metal beat predicting none, though for electrons only narrowly without the gaps of over 5 eV, but those between two metals on one substrate didn't: they were 0.44 eV off against 0.38, though 70% of those measured at 0.2 eV or more had the right sign. The works were compared with those of 62 pairs, mostly from liquid drops on ceramics or glass and then raised by 28% (the median by which the solid metals' calculated surface energies exceed their liquids' measured surface tensions), and were 0.76 J/m² too high on average, most of all on nitrides, SiC and diamond, and their differences were worse than predicting none (1.04 against 0.54 J/m²). The dipole is unchecked. Where two metals' barriers were calculated to differ by 0.65 eV or more, the measured difference was typically a third of that, so a ranking of metals is the calculation's, and may not hold in real contacts. The 25 electron barriers that were calculated at 0.6 eV or less, with 1.5 eV or more for holes, were 0.5 eV too low on average. About a fifth of the library was added after this comparison: most of its magnets, ordered alloys and semimetals, every crystal of over 24 atoms, and those with Pr, Nd or a noble gas. Eleven electron barriers with those metals, seven of them Cr's, were then 0.77 eV off, or 0.43 without Cr on BN, which was 2.2 eV too low. Three more were stopped unfinished.", "properties": {"electron barrier": {"bar": "missed, with an error in a change of substrate of 0.63 eV, against a bar of 0.40 and 1.31 for predicting no change", "least_change_taken_as_resolved": "0.65 eV"}, "hole barrier": {"bar": "missed, with an error in a change of substrate of 0.80 eV, against a bar of 0.40 and 1.71 for predicting no change", "least_change_taken_as_resolved": "0.8 eV"}}, "failed": {"a barrier's change between two metals on one substrate": "an error of 0.44 eV, against a bar of 0.40 and 0.38 for predicting no change", "work of separation": "an error in a change of 1.04 J/m², against a bar of 0.45 and 0.54 for predicting no change"}}, "known_limit": "Against measurements of liquid metals on crystals with a gap, this method's works of separation did worse than predicting no change. They are those of ideal, clean faces, and can be many times the measured ones, above all on diamond, SiC and nitrides.", "warnings": ["Nothing tests how far the two crystals would react in time, or whether this interface could be grown. Other faces, endings or oxygen contents can give very different values."], "substrate": {"formula": "ZrO2", "space_group": "P4_2/nmc", "lattice_lengths_A": [3.596, 3.596, 5.201], "face": "(001)", "cells_in_the_ending": 1, "outer_planes_before_relaxing": "O, Zr at 1.0 Å, O at 2.1 Å, O at 2.6 Å", "on_the_relaxed_bare_face": "each element's outermost atom lies at a depth of 0.0 Å for O and 0.9 Å for Zr", "hse06_gap_eV": 5.69, "r2scan_rvv10_gap_without_spin_orbit_coupling_eV": 4.58, "spin_orbit_coupling_included": true, "bare_ionisation_energy_eV": 8.9, "bare_electron_affinity_eV": 3.2}, "film": {"formula": "NiSi", "space_group": "Pnma", "lattice_lengths_A": [5.109, 3.329, 5.567], "face": "(001)", "cells_in_the_ending": 1, "outer_planes_before_relaxing": "Si, Ni at 0.6 Å, Ni at 1.3 Å, Si at 1.9 Å", "on_the_relaxed_bare_face": "each element's outermost atom lies at a depth of 0.0 Å for Si and 0.6 Å for Ni", "note": "The lattice lengths are the unstrained crystal's, and the bare levels the strained film's.", "bare_work_function_eV": 4.5}, "fit": "3 cells of NiSi(001) on 4 of ZrO₂(001), with [100] along [110], in 51.7 Å² and 144 atoms; the film is strained by +1.8% and −0.5% in the plane and −1.1% along its normal", "values": {"electron_barrier_eV": 1.58, "hole_barrier_eV": 4.11, "work_of_separation_J_per_m2": 1.6, "shortest_distance_across_A": 1.68, "interface_dipole_eV": -0.28}, "standard_errors": {}, "definitions": {"electron_barrier_eV": "The substrate's conduction edge less the Fermi level.", "hole_barrier_eV": "The Fermi level less the substrate's valence edge.", "work_of_separation_J_per_m2": "The energy to part the interface into two relaxed slabs, with the film still strained.", "shortest_distance_across_A": "The shortest distance between an atom of the substrate and one of the film.", "interface_dipole_eV": "How far joining raises the film's levels against the substrate's, from where a common vacuum level puts them."}, "search": ["the learned potential PET-MAD, with D3's dispersion, relaxed 32 placings, and has a work of separation of 1.66 J/m² for this one", "ZrO₂ ends, before relaxing and in one cell of its face, in O, Zr at 1.0 Å, O at 2.1 Å, O at 2.6 Å", "NiSi ends, before relaxing and in one cell of its face, in Si, Ni at 0.6 Å, Ni at 1.3 Å, Si at 1.9 Å"], "other_endings": [], "bonding": "shortest distance across 1.68 Å (Si–O, the film's atom first); contacts within 1.17 times their covalent radii and 0.7 Å of both atoms' shortest: Si–O 3.9 per nm² at 1.68–1.69 Å, Ni–O 3.9 per nm² at 1.99–2.09 Å, Si–Zr 3.9 per nm² at 2.78–3.00 Å, Ni–Zr 5.8 per nm² at 2.98–3.43 Å", "structure": {"cell_A": [[3.596, 3.596, 0.0], [-7.192, 7.192, 0.0], [0.0, 0.0, 44.8]], "symbols": "O Zr O O Zr O O Zr O O Zr O O Zr O O Zr O O Zr O O Zr O O Zr O O Zr O O Zr O O Zr O O Zr O O Zr O O Zr O O Zr O O Zr O O Zr O O Zr O O Zr O O Zr O O Zr O O Zr O O Zr O O Zr O O Zr O O Zr O O Zr O Si Ni Ni Si Si Ni Ni Si Si Ni Ni Si Si Ni Ni Si Si Ni Ni Si Si Ni Ni Si Si Ni Ni Si Si Ni Ni Si Si Ni Ni Si Si Ni Ni Si Si Ni Ni Si Si Ni Ni Si Si Ni Ni Si Si Ni Ni Si Si Ni Ni Si", "substrate_atoms": 84, "positions_from_the_learned_potential_A": [[-1.82, 3.6, 6.7], [-1.81, 5.4, 7.65], [-3.61, 5.4, 8.59], [-1.81, 3.6, 9.32], [-0.02, 7.19, 10.29], [-3.6, 5.4, 11.3], [-1.8, 3.6, 11.9], [-1.8, 5.39, 12.91], [-3.6, 5.39, 13.95], [-1.8, 3.6, 14.47], [-3.6, 3.6, 15.51], [-3.6, 5.39, 16.55], [-1.8, 3.6, 17.07], [-1.8, 5.39, 18.11], [-3.6, 5.4, 19.19], [-1.79, 3.64, 19.65], [-3.55, 3.66, 20.64], [-3.82, 5.35, 21.8], [-1.83, 3.63, 22.22], [-1.76, 5.38, 23.33], [-3.53, 4.62, 24.25], [-1.82, 7.2, 6.7], [-1.81, 9.0, 7.65], [-3.61, 9.0, 8.59], [-1.81, 7.2, 9.32], [-3.61, 7.19, 10.29], [-3.6, 8.99, 11.3], [-1.8, 7.19, 11.9], [-5.39, 5.39, 12.91], [-3.6, 8.99, 13.95], [-1.8, 7.19, 14.47], [-3.6, 7.19, 15.51], [-3.6, 8.99, 16.55], [-1.8, 7.19, 17.07], [-5.39, 5.39, 18.11], [-3.59, 9.03, 19.17], [-1.84, 7.2, 19.82], [-3.63, 7.15, 20.8], [-3.82, 8.97, 21.77], [-2.19, 7.19, 22.66], [-1.94, 9.04, 23.51], [-3.82, 9.47, 24.31], [-5.41, 7.2, 6.7], [1.78, 1.8, 7.65], [-0.02, 1.81, 8.59], [-5.41, 7.2, 9.32], [3.58, 3.6, 10.29], [-0.01, 1.8, 11.3], [-5.4, 7.19, 11.9], [1.8, 1.8, 12.91], [0.0, 1.8, 13.95], [-5.39, 7.19, 14.47], [0.0, 0.0, 15.51], [0.0, 1.8, 16.55], [-5.39, 7.19, 17.07], [1.8, 1.8, 18.11], [0.01, 1.87, 19.17], [-5.39, 7.22, 19.72], [-3.59, 10.73, 20.69], [-0.15, 1.73, 21.72], [-5.56, 7.13, 22.38], [1.7, 1.75, 23.32], [-0.26, 2.06, 24.26], [1.78, 3.6, 6.7], [1.78, 5.4, 7.65], [-0.02, 5.4, 8.59], [1.78, 3.6, 9.32], [-0.02, 3.6, 10.29], [-0.01, 5.4, 11.3], [1.8, 3.6, 11.9], [-1.8, 1.8, 12.91], [0.0, 5.39, 13.95], [1.8, 3.6, 14.47], [0.0, 3.6, 15.51], [0.0, 5.39, 16.55], [1.8, 3.6, 17.07], [-1.8, 1.8, 18.11], [-0.0, 5.44, 19.17], [1.79, 3.66, 19.72], [-0.01, 3.56, 20.69], [-0.15, 5.49, 21.74], [1.53, 3.57, 22.35], [1.63, 5.41, 23.11], [0.03, 5.21, 24.29], [1.66, 4.27, 38.1], [0.29, 0.51, 37.77], [2.12, 2.34, 37.12], [-0.16, 2.45, 36.68], [3.33, 3.55, 35.61], [1.02, 3.64, 35.11], [-0.76, 1.86, 34.44], [1.56, 1.78, 33.88], [1.65, 4.26, 32.93], [0.37, 0.59, 32.38], [2.17, 2.39, 31.7], [-0.15, 2.46, 31.14], [3.33, 3.6, 30.19], [1.02, 3.65, 29.54], [-0.77, 1.83, 28.93], [1.57, 1.78, 28.36], [1.65, 4.27, 27.23], [0.45, 0.49, 26.96], [2.23, 2.3, 26.13], [-0.07, 2.45, 25.9], [-0.74, 6.67, 38.1], [-2.11, 2.91, 37.77], [-0.27, 4.74, 37.12], [-2.56, 4.85, 36.68], [0.93, 5.95, 35.61], [-1.37, 6.03, 35.11], [-3.15, 4.25, 34.44], [-0.83, 4.18, 33.88], [-0.75, 6.66, 32.93], [-2.02, 2.99, 32.38], [-0.23, 4.79, 31.7], [-2.55, 4.86, 31.14], [0.99, 5.95, 30.18], [-1.32, 6.03, 29.65], [-3.15, 4.23, 29.0], [-0.86, 4.17, 28.35], [-0.71, 6.7, 27.44], [-2.05, 2.95, 26.92], [-0.52, 4.83, 26.14], [-2.92, 4.75, 25.84], [-3.14, 9.07, 38.1], [-4.5, 5.3, 37.77], [-2.67, 7.13, 37.12], [-4.96, 7.25, 36.68], [-1.46, 8.34, 35.61], [-3.77, 8.43, 35.11], [-5.55, 6.65, 34.44], [-3.23, 6.57, 33.88], [-3.15, 9.06, 32.93], [-4.42, 5.39, 32.38], [-2.62, 7.18, 31.7], [-4.95, 7.26, 31.14], [-1.44, 8.37, 30.18], [-3.78, 8.47, 29.65], [-5.6, 6.65, 29.02], [-3.26, 6.55, 28.53], [-3.19, 8.96, 27.45], [-4.58, 5.43, 27.1], [-2.63, 6.98, 26.36], [-4.83, 7.2, 25.7]], "relaxed_positions_A": [[-1.82, 3.6, 6.7], [-1.81, 5.4, 7.65], [-3.61, 5.4, 8.59], [-1.81, 3.6, 9.32], [-0.02, 7.19, 10.29], [-3.6, 5.4, 11.3], [-1.8, 3.6, 11.9], [-1.8, 5.39, 12.91], [-3.6, 5.39, 13.95], [-1.8, 3.6, 14.47], [-3.6, 3.6, 15.51], [-3.6, 5.39, 16.55], [-1.8, 3.6, 17.07], [-1.8, 5.39, 18.11], [-3.59, 5.45, 19.15], [-1.85, 3.59, 19.64], [-3.55, 3.73, 20.73], [-3.4, 5.49, 21.72], [-1.76, 3.6, 22.23], [-1.79, 5.54, 23.2], [-3.34, 4.57, 24.25], [-1.82, 7.2, 6.7], [-1.81, 9.0, 7.65], [-3.61, 9.0, 8.59], [-1.81, 7.2, 9.32], [-3.61, 7.19, 10.29], [-3.6, 8.99, 11.3], [-1.8, 7.19, 11.9], [-5.39, 5.39, 12.91], [-3.6, 8.99, 13.95], [-1.8, 7.19, 14.47], [-3.6, 7.19, 15.51], [-3.6, 8.99, 16.55], [-1.8, 7.19, 17.07], [-5.39, 5.39, 18.11], [-3.6, 8.93, 19.15], [-1.76, 7.23, 19.72], [-3.59, 7.18, 20.67], [-4.14, 8.84, 21.67], [-1.89, 7.47, 22.5], [-2.1, 8.94, 23.99], [-4.03, 9.51, 24.3], [-5.41, 7.2, 6.7], [1.78, 1.8, 7.65], [-0.02, 1.81, 8.59], [-5.41, 7.2, 9.32], [3.58, 3.6, 10.29], [-0.01, 1.8, 11.3], [-5.4, 7.19, 11.9], [1.8, 1.8, 12.91], [0.0, 1.8, 13.95], [-5.39, 7.19, 14.47], [0.0, 0.0, 15.51], [0.0, 1.8, 16.55], [-5.39, 7.19, 17.07], [1.8, 1.8, 18.11], [0.01, 1.89, 19.13], [-5.45, 7.13, 19.72], [-3.62, 10.63, 20.78], [-0.1, 1.68, 21.7], [-5.77, 6.87, 22.46], [1.57, 1.59, 23.2], [-0.29, 2.01, 24.27], [1.78, 3.6, 6.7], [1.78, 5.4, 7.65], [-0.02, 5.4, 8.59], [1.78, 3.6, 9.32], [-0.02, 3.6, 10.29], [-0.01, 5.4, 11.3], [1.8, 3.6, 11.9], [-1.8, 1.8, 12.91], [0.0, 5.39, 13.95], [1.8, 3.6, 14.47], [0.0, 3.6, 15.51], [0.0, 5.39, 16.55], [1.8, 3.6, 17.07], [-1.8, 1.8, 18.11], [-0.01, 5.31, 19.12], [1.82, 3.61, 19.69], [-0.02, 3.56, 20.68], [-0.13, 5.51, 21.69], [1.51, 3.57, 22.33], [1.58, 5.4, 23.14], [-0.05, 5.14, 24.24], [1.75, 4.28, 38.11], [0.38, 0.51, 37.78], [2.21, 2.34, 37.13], [-0.07, 2.46, 36.7], [3.42, 3.55, 35.62], [1.11, 3.64, 35.13], [-0.67, 1.86, 34.46], [1.65, 1.78, 33.9], [1.73, 4.27, 32.95], [0.46, 0.6, 32.4], [2.26, 2.39, 31.72], [-0.06, 2.47, 31.16], [3.43, 3.59, 30.2], [1.11, 3.65, 29.56], [-0.66, 1.82, 28.95], [1.66, 1.78, 28.34], [1.79, 4.32, 27.23], [0.63, 0.44, 26.91], [2.24, 2.36, 26.18], [-0.08, 2.39, 25.91], [-0.65, 6.67, 38.11], [-2.02, 2.91, 37.78], [-0.18, 4.74, 37.13], [-2.47, 4.85, 36.7], [1.02, 5.95, 35.62], [-1.29, 6.04, 35.13], [-3.07, 4.26, 34.46], [-0.75, 4.18, 33.9], [-0.66, 6.66, 32.95], [-1.93, 2.99, 32.4], [-0.14, 4.79, 31.72], [-2.46, 4.87, 31.16], [1.08, 5.97, 30.18], [-1.25, 6.04, 29.65], [-3.08, 4.27, 29.01], [-0.75, 4.2, 28.37], [-0.62, 6.73, 27.43], [-1.97, 2.99, 26.96], [-0.36, 4.85, 26.19], [-2.81, 4.76, 25.83], [-3.05, 9.07, 38.11], [-4.41, 5.31, 37.78], [-2.58, 7.14, 37.13], [-4.87, 7.25, 36.7], [-1.37, 8.35, 35.62], [-3.68, 8.44, 35.13], [-5.46, 6.65, 34.46], [-3.14, 6.58, 33.9], [-3.06, 9.06, 32.95], [-4.33, 5.39, 32.4], [-2.53, 7.19, 31.72], [-4.86, 7.26, 31.16], [-1.36, 8.38, 30.2], [-3.69, 8.45, 29.63], [-5.51, 6.65, 29.02], [-3.15, 6.57, 28.43], [-3.12, 8.95, 27.4], [-4.53, 5.5, 27.0], [-2.45, 7.01, 26.23], [-4.57, 7.31, 25.59]], "largest_force_eV_per_A": 0.047}, "run_times": ["structure search with the learned potential PET-MAD and D3 (144 atoms): 322 s on 16 vCPUs (AMD EPYC).", "r²SCAN+rVV10 potentials and edges of a bulk crystal in our DFT code (6 atoms): 4 s on 16 vCPUs (AMD EPYC).", "HSE06 band edges of a bulk crystal in our DFT code (6 atoms): 6 s on 16 vCPUs (AMD EPYC).", "r²SCAN+rVV10 relaxation of a slab in our DFT code, 3 runs (60 to 144 atoms): 51 to 601 s each on 16 vCPUs (AMD EPYC).", "r²SCAN+rVV10 single point of a slab in our DFT code, 3 runs (60 to 144 atoms): 80 to 338 s each on 16 vCPUs (AMD EPYC)."]}